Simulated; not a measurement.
{"material": "a (111) superlattice of perovskite SrTiO₃ and SrHfO₃, with 1 and 3 planes of cations in turn, stress-free", "wanted": "its energy against competing phases", "series": ["a (111) superlattice of perovskite SrTiO₃ and another oxide, with 1 and 3 planes of cations in turn, stress-free: that oxide changes", "a (111) superlattice of perovskite SrTiO₃ and SrHfO₃, stress-free: the number of planes of each changes", "a (hkl) superlattice of perovskite SrTiO₃ and SrHfO₃, with 1 and 3 planes of cations in turn, stress-free: the layers' plane changes"], "method": "Plane-wave PAW DFT in VASP 6.6.1 (a patched build, r10), at 0 K and without spin, in a neutral periodic cell, Sr₈Ti₂Hf₆O₂₄. It has a cutoff of 600 eV, mostly the GW potentials, a correction for Pulay stress, and 8 k-points, moved a quarter of a step off Γ. The learned potential PET-MAD searched for distortions from 34 shaken starts, and PBEsol relaxed its lowest 3 minima and went on from the lowest. Each functional relaxed the atoms and the lattice itself, and went on downhill wherever a vibration at Γ was unstable, alone or with a strain, whose stiffness was taken from the learned potential. So only distortions with this cell's period were tried. Each other phase has its own search and relaxations, in a cell and on a k-mesh of its own. HSE06's energies are for the r²SCAN+rVV10 structures, as PBEsol's on a fine k-mesh plus the hybrid's change from it on a coarse one.", "definitions": "A formula unit is that of the undoped host, SrTiO₃, with its share of any added or missing atoms. Energies have no zero-point or thermal part, and no surfaces. A cell's framework is the bonds of the cations on Ti's sites, up to 1.3 times each one's mean length. The cell counts as its phase while it keeps most of the ideal framework's bonds, gains few others, and keeps roughly its shape, so it may be tilted, distorted, or rebuilt around a dopant. Coordinations are Hoppe's effective ones. Other compounds of these elements, which weren't tried, may lie lower.", "known_errors": ["These energies have no check against measurements for such oxides.", "No superlattice has a check against measurements.", "In four cases, finer k-meshes moved these energies by up to 1.5 meV per formula unit (6% of that difference), and HSE06's by up to 4 meV (1% of that one).", "The learned potential slightly favours polar forms. Of the first 135 cells that were searched again from another seed, two ended lower, by 1 and 4 meV per formula unit. "], "a_formula_unit_could_split_into": {"perovskite SrTiO₃": 0.25, "perovskite SrHfO₃": 0.75}, "its energy over the compounds into which it could split, in meV per formula unit": {"r²SCAN+rVV10": 54.0, "PBEsol": 53.8, "LDA": 56.9, "HSE06": 54.3, "methods_agree_on_the_sign": "yes"}, "each_phase_in_r²SCAN+rVV10": {"perovskite": {"space_group": "P2_1/c", "a_b_c_A": [4.037, 4.037, 4.025], "volume_per_formula_unit_A3": 65.59, "mean_bond_A_and_coordination": {"Sr": [2.707, 9.0], "Ti": [1.975, 6.0], "Hf": [2.07, 6.0]}, "framework's_bonds": {"ideal": 48, "lost": 0, "new": 0}, "largest_shift_from_an_ideal_site_A": 0.41, "HSE06_gap_eV": 4.73}, "perovskite SrTiO₃": {"space_group": "Cc", "a_b_c_A": [3.899, 3.899, 3.894], "volume_per_formula_unit_A3": 59.2, "mean_bond_A_and_coordination": {"Sr": [2.743, 11.7], "Ti": [1.949, 5.9]}, "framework's_bonds": {"ideal": 24, "lost": 0, "new": 0}, "largest_shift_from_an_ideal_site_A": 0.13, "HSE06_gap_eV": 3.49}, "perovskite SrHfO₃": {"space_group": "Pnma", "a_b_c_A": [4.078, 4.078, 4.071], "volume_per_formula_unit_A3": 67.69, "mean_bond_A_and_coordination": {"Sr": [2.687, 8.2], "Hf": [2.078, 6.0]}, "framework's_bonds": {"ideal": 24, "lost": 0, "new": 0}, "largest_shift_from_an_ideal_site_A": 0.41, "HSE06_gap_eV": 5.86}}, "run_times": ["a search with the learned potential PET-MAD, 3 runs (20 to 40 atoms): 61 to 157 s each on 16 vCPUs (AMD EPYC, Intel Xeon).", "PBEsol relaxation in VASP, 4 runs (40 atoms): 265 to 687 s each on 32 vCPUs (AMD EPYC, Intel Xeon).", "PBEsol forces on displaced atoms in VASP, 4 runs (40 atoms): 1,716 to 3,390 s each on 32 vCPUs (AMD EPYC, Intel Xeon).", "r²SCAN+rVV10 relaxation in VASP (40 atoms): 1,146 s on 32 vCPUs (AMD EPYC).", "PBEsol permittivity and Born charges by perturbation theory in VASP, 2 runs (40 atoms): 1,935 to 2,305 s each on 32 vCPUs (AMD EPYC, Intel Xeon).", "r²SCAN+rVV10 forces on displaced atoms in VASP, 4 runs (40 atoms): 830 to 1,426 s each on 32 vCPUs (AMD EPYC, Intel Xeon).", "r²SCAN+rVV10 relaxation under constant forces in VASP (40 atoms): 1,463 s on 32 vCPUs (AMD EPYC).", "r²SCAN+rVV10 levels on a fine mesh in VASP (40 atoms): 846 s on 32 vCPUs (AMD EPYC).", "PBEsol relaxation under constant forces in VASP (40 atoms): 359 s on 32 vCPUs (AMD EPYC).", "PBEsol levels on a fine mesh in VASP, 2 runs (40 atoms): 715 to 841 s each on 32 vCPUs (AMD EPYC).", "LDA relaxation in VASP (40 atoms): 334 s on 32 vCPUs (AMD EPYC).", "LDA forces on displaced atoms in VASP, 2 runs (40 atoms): 255 to 2,136 s each on 32 vCPUs (AMD EPYC).", "LDA permittivity and Born charges by perturbation theory in VASP (40 atoms): 2,328 s on 32 vCPUs (Intel Xeon).", "LDA relaxation under constant forces in VASP (40 atoms): 379 s on 32 vCPUs (AMD EPYC).", "LDA levels on a fine mesh in VASP (40 atoms): 680 s on 32 vCPUs (AMD EPYC).", "HSE06 single point in VASP, 3 runs (20 to 40 atoms): 371 to 2,008 s each on 32 vCPUs (AMD EPYC).", "dielectric-dependent hybrid single point in VASP (40 atoms): 1,507 s on 32 vCPUs (AMD EPYC).", "PBEsol relaxation in VASP, 4 runs (20 atoms): 121 to 316 s each on 16 vCPUs (AMD EPYC, Intel Xeon).", "PBEsol forces on displaced atoms in VASP, 4 runs (20 atoms): 451 to 1,289 s each on 16 vCPUs (AMD EPYC, Intel Xeon).", "r²SCAN+rVV10 relaxation in VASP, 3 runs (20 atoms): 293 to 1,237 s each on 16 vCPUs (AMD EPYC).", "PBEsol permittivity and Born charges by perturbation theory in VASP, 2 runs (20 atoms): 544 to 1,308 s each on 16 vCPUs (AMD EPYC).", "r²SCAN+rVV10 forces on displaced atoms in VASP, 5 runs (20 atoms): 593 to 840 s each on 16 vCPUs (AMD EPYC).", "LDA relaxation in VASP, 2 runs (20 atoms): 301 to 856 s each on 16 vCPUs (AMD EPYC).", "LDA forces on displaced atoms in VASP, 5 runs (20 atoms): 120 to 584 s each on 16 vCPUs (AMD EPYC).", "PBEsol levels on a fine mesh in VASP, 2 runs (20 atoms): 176 to 229 s each on 16 vCPUs (AMD EPYC)."]}